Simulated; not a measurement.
{"material": "PdAl", "structure_type": "space group Pm-3m", "space_group": "Pm-3m (221)", "method": "Plane-wave PAW DFT, on a perfect, fully ordered crystal. r²SCAN, PBEsol and RPBE each relaxed it at 0 K within its space group, and searched its primitive cell for a lower electronic or magnetic state. Each keeps its own lattice. The main method is r²SCAN, whose lattice and moments any further method takes, with no such search. Spin–orbit coupling is left out unless it's named. The values are thermal means at 295 K over the interpolated bands' Fermi surface, of both spins. ρλ is the resistivity times the mean free path if every state has the same path, and at equal specularity and reflection a lower one usually means that walls and grain boundaries cost less. Its mean is that of the mean conductivity. The ballistic conductance is per area of the named plane. Sheets are counted in the double-zone scheme where the space group sticks bands together. These values have no lab check of their own.", "conventional_cell_by_method": {"r²SCAN": {"a_A": 3.052}, "PBEsol": {"a_A": 3.0425}, "RPBE": {"a_A": 3.0981}}, "primitive_cell_in_r²SCAN": {"vectors_A": [[3.052, 0.0, 0.0], [0.0, 3.052, 0.0], [0.0, 0.0, 3.052]], "fractional_sites": [["Pd", 0.0, 0.0, 0.0], ["Al", 0.5, 0.5, 0.5]]}, "by_method": {"r²SCAN": {"rho_lambda_1e-16_ohm_m2": 8.11, "ballistic_conductance_1e15_S_m2": {"(001)": 0.905, "(110)": 0.921, "(111)": 0.955, "mean over all planes": 0.924}, "area_of_both_spins_per_A2": 37.7, "mean_speed_1e5_m_s": 11.4, "states_per_eV_and_atom": 0.295}, "PBEsol": {"rho_lambda_1e-16_ohm_m2": 8.02, "ballistic_conductance_1e15_S_m2": {"(001)": 0.916, "(110)": 0.933, "(111)": 0.967, "mean over all planes": 0.935}, "area_of_both_spins_per_A2": 38.1, "mean_speed_1e5_m_s": 10.8, "states_per_eV_and_atom": 0.312}, "RPBE": {"rho_lambda_1e-16_ohm_m2": 8.28, "ballistic_conductance_1e15_S_m2": {"(001)": 0.89, "(110)": 0.903, "(111)": 0.935, "mean over all planes": 0.906}, "area_of_both_spins_per_A2": 36.9, "mean_speed_1e5_m_s": 10.7, "states_per_eV_and_atom": 0.323}, "r²SCAN with spin–orbit coupling": {"rho_lambda_1e-16_ohm_m2": 8.15, "ballistic_conductance_1e15_S_m2": {"(001)": 0.899, "(110)": 0.917, "(111)": 0.953, "mean over all planes": 0.92}, "area_of_both_spins_per_A2": 37.5, "mean_speed_1e5_m_s": 11.3, "states_per_eV_and_atom": 0.296}, "LAK": {"rho_lambda_1e-16_ohm_m2": 8.11, "ballistic_conductance_1e15_S_m2": {"(001)": 0.906, "(110)": 0.921, "(111)": 0.952, "mean over all planes": 0.924}, "area_of_both_spins_per_A2": 37.7, "mean_speed_1e5_m_s": 11.4, "states_per_eV_and_atom": 0.295}, "TASK": {"rho_lambda_1e-16_ohm_m2": 8.19, "ballistic_conductance_1e15_S_m2": {"(001)": 0.892, "(110)": 0.912, "(111)": 0.948, "mean over all planes": 0.916}, "area_of_both_spins_per_A2": 37.3, "mean_speed_1e5_m_s": 12.3, "states_per_eV_and_atom": 0.269}, "HSE06": {"rho_lambda_1e-16_ohm_m2": 8.09, "ballistic_conductance_1e15_S_m2": {"(001)": 0.907, "(110)": 0.922, "(111)": 0.957, "mean over all planes": 0.927}, "area_of_both_spins_per_A2": 37.8, "mean_speed_1e5_m_s": 13.1, "states_per_eV_and_atom": 0.255}}, "mean_rho_lambda": {"range_across_methods_as_percent_of_their_mean": 3.2, "over_copper's_in_the_same_functional": {"r²SCAN": 1.23, "PBEsol": 1.23, "RPBE": 1.2, "r²SCAN with spin–orbit coupling": 1.24, "LAK": 1.23, "TASK": 1.25, "HSE06": 1.23}}, "sheets_in_r²SCAN_at_0_K_with_at_least_1_percent_of_the_area": [{"copies": 1, "form": "open", "percent_of_the_area": 88.0, "mean_speed_1e5_m_s": 11.0}, {"copies": 1, "form": "closed, around holes", "percent_of_the_area": 12.0, "mean_speed_1e5_m_s": 13.9}], "percent_of_the_projected_states_within_0.1_eV_of_the_Fermi_level_in_r²SCAN": {"Pd s": 5, "Pd p": 4, "Pd d": 38, "Al s": 8, "Al p": 45}, "run_times": ["r²SCAN relaxation of the crystal, with a search for lower electronic states, in the DFT code (2 atoms): 22 s on 32 vCPUs (Intel Xeon).", "PBEsol relaxation of the crystal, with a search for lower electronic states, in the DFT code (2 atoms): 29 s on 32 vCPUs (AMD EPYC).", "RPBE relaxation of the crystal, with a search for lower electronic states, in the DFT code (2 atoms): 11 s on 32 vCPUs (AMD EPYC).", "r²SCAN Fermi surface, in the DFT code (2 atoms): 6 s on 16 vCPUs (Intel Xeon 6975P-C).", "PBEsol Fermi surface, in the DFT code (2 atoms): 4 s on 16 vCPUs (Intel Xeon 6975P-C).", "RPBE Fermi surface, in the DFT code (2 atoms): 4 s on 16 vCPUs (AMD EPYC).", "r²SCAN with spin–orbit coupling Fermi surface, in the DFT code (2 atoms): 7 s on 16 vCPUs (Intel Xeon 6975P-C).", "LAK Fermi surface, in the DFT code (2 atoms): 8 s on 16 vCPUs (Intel Xeon 6975P-C).", "TASK Fermi surface, in the DFT code (2 atoms): 6 s on 16 vCPUs (Intel Xeon 6975P-C).", "HSE06 Fermi surface, in the DFT code (2 atoms): 8 s on 16 vCPUs (AMD EPYC)."]}